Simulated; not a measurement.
{"subject": "Segregation of Cu to the Σ11 (113)[1-10] symmetric tilt boundary of Rh (fcc)", "series": ["Guests at the Σ11 (113)[1-10] symmetric tilt boundary of Rh (fcc), in which the guest changes", "Cu at the grain boundaries of Rh (fcc), in which the boundary changes", "Cu at the Σ11 (113)[1-10] symmetric tilt boundary of fcc metals, in which the host changes"], "method": "Plane-wave PAW r²SCAN, at a cutoff of 450 eV, with no spin–orbit coupling, zero-point energy or entropy. The periodic cell has 168 sites and one guest for every 0.84 nm² of the boundary, 8.9 Å from its images. Its size is fixed, and its second boundary, whose atoms are held, is 13.9 Å away. The learned potential PET-MAD proposed forms at the boundary from 19 starts. r²SCAN relaxed 4 of those forms, mostly the likeliest to be lowest. The perfect crystal, in a cell of 108 sites, was searched likewise. The starts had the guest both on sites and in holes, and an atom that it replaces goes to the perfect crystal. A guest beside a vacancy wasn't tried, and a large one may lie lower there. Relaxations ran to 0.015 eV/Å, looser than the program's default, on 5 k-points with a Gaussian smearing of 0.25 eV. Each energy is a single point on 24 k-points, at a smearing of 0.15 eV, with a search for lower electronic states, extrapolated to no smearing. In those the program solves a few k-points and interpolates to the rest, which isn't its default, and the search's trials take a coarser mesh. The other cells' meshes are about as dense. The other methods are such single points on r²SCAN's lowest structures, scaled to their own volume of Rh: PBEsol (360 eV, lengths × 0.9943) and RPBE (360 eV, lengths × 1.0142). Neighbours are an element's atoms up to 1.25 times as far as its nearest. A segregation energy is a form's energy less that of the guest's lowest form in the perfect crystal, so a negative one means that the boundary binds it. Whether the guest would dissolve or precipitate isn't tested.", "known_errors": "In our tests on 14 cases in metals, twice the area moved the lowest segregation energy by 0.04 eV on average (6% of the mean size, and at most 0.20 eV), and the change in the work of separation by 0.05 eV on average (5% of the mean size, and at most 0.39 eV). Harder searches on other potentials found a form over 0.05 eV lower, in the bulk or at the boundary, in none of 40 random cases, and on the faces in 1 of 40.", "lab_check": "This sort missed its lab check, of segregation energies in metals. Differences between guests' enthalpies in one metal were off by 0.43 eV, or 139% of their measured size. The median of three of our higher-energy boundaries stood for a polycrystal. Ours is the lowest site's energy at 0 K, while a measurement is made hot, and averages over many sites.", "clean_boundary": {"method": "r²SCAN", "crystal": "fcc", "sigma": 11, "disorientation_deg": 50.48, "energy_J_m2": 0.515, "excess_volume_A": 0.12, "work_of_separation_J_m2": 4.86, "roomiest_hole_radius_A": 2.05, "roomiest_hole_radius_in_the_bulk_A": 1.9, "repeat_in_coincidence_cells": 1, "found_by": "A search of 3,020 trials on interatomic potentials, ranked by the learned PET-MAD, varied the grains' slide, the boundary's number of atoms and its repeat, at the crystal's composition. r²SCAN relaxed the lowest candidates, and this is the lowest of those that ended soundly, or the simplest that ties with it."}, "in_the_perfect_crystal": [{"form": "in place of Rh", "r²SCAN": {"site_without_the_guest": {"neighbours": "12 Rh at a mean 2.69 Å", "Voronoi_volume_A3": 13.7}, "guest_to_neighbours_A": {"Rh": [2.68, 2.68, 2.68, 2.68, 2.68, 2.68, 2.68, 2.68, 2.68, 2.68, 2.68, 2.68]}, "guest_Voronoi_volume_A3": 13.6, "largest_move_of_the_host_A": 0.01, "guest_Bader_charge_e": 0.24}}], "at_the_boundary": [{"form": "in place of Rh, 1.3 Å from the plane", "such_places_per_nm2": 16.7, "r²SCAN": {"site_without_the_guest": {"neighbours": "11 Rh at a mean 2.67 Å", "Voronoi_volume_A3": 14.1}, "guest_to_neighbours_A": {"Rh": [2.51, 2.64, 2.64, 2.65, 2.65, 2.65, 2.68, 2.68, 2.73, 2.73, 2.75]}, "guest_Voronoi_volume_A3": 13.9, "largest_move_of_the_host_A": 0.03, "guest_Bader_charge_e": 0.23, "segregation_energy_eV": -0.13}}, {"form": "in place of Rh, on the plane (the roomiest site)", "such_places_per_nm2": 8.35, "r²SCAN": {"site_without_the_guest": {"neighbours": "12 Rh at a mean 2.73 Å", "Voronoi_volume_A3": 14.5}, "guest_to_neighbours_A": {"Rh": [2.69, 2.69, 2.71, 2.71, 2.71, 2.71, 2.72, 2.72, 2.75, 2.75, 2.75, 2.75]}, "guest_Voronoi_volume_A3": 14.4, "largest_move_of_the_host_A": 0.02, "guest_Bader_charge_e": 0.23, "segregation_energy_eV": -0.09}}, {"form": "in place of Rh, 3.5 Å from the plane (the tightest site)", "such_places_per_nm2": 16.7, "r²SCAN": {"site_without_the_guest": {"neighbours": "12 Rh at a mean 2.68 Å", "Voronoi_volume_A3": 13.6}, "guest_to_neighbours_A": {"Rh": [2.64, 2.64, 2.66, 2.66, 2.66, 2.67, 2.67, 2.68, 2.68, 2.7, 2.7, 2.71]}, "guest_Voronoi_volume_A3": 13.5, "largest_move_of_the_host_A": 0.03, "guest_Bader_charge_e": 0.24, "segregation_energy_eV": -0.06}}, {"form": "in place of Rh, 2.3 Å from the plane", "such_places_per_nm2": 16.7, "r²SCAN": {"site_without_the_guest": {"neighbours": "12 Rh at a mean 2.69 Å", "Voronoi_volume_A3": 13.8}, "guest_to_neighbours_A": {"Rh": [2.64, 2.64, 2.65, 2.68, 2.68, 2.68, 2.68, 2.7, 2.7, 2.7, 2.72, 2.72]}, "guest_Voronoi_volume_A3": 13.6, "largest_move_of_the_host_A": 0.02, "guest_Bader_charge_e": 0.24, "segregation_energy_eV": 0.0}}], "lowest_form": {"segregation_energy_eV": {"r²SCAN": -0.13, "PBEsol": -0.15, "RPBE": -0.12}, "agreement": "The methods agree on the sign. In r²SCAN, PBEsol and RPBE the boundary binds the guest. They span 0.03 eV, or 20% of the largest."}, "cohesion": {"method": "The cell is parted at the weakest cut that was found for the clean boundary (others may be as weak) by 13 Å of vacuum, with a dipole correction, and relaxed. The change in the work of separation is the guest's energy on the faces less that in its lowest form at the boundary (Rice and Wang's measure), so a positive one strengthens it and a negative one embrittles it. This is ideal brittle parting, with no plasticity, and it matters only as far as the guest gathers there. r²SCAN relaxed 3 of the potential's forms on the faces.", "lab_check": "This sort passed its lab check, of the sign of a guest's effect on cohesion in metals. Most of those measurements are loose, and the size of the change is unchecked.", "with_the_guest_in_its_lowest_form_on_or_just_under_either_face": {"form": "in place of Rh, in the outermost plane of a face", "r²SCAN": {"site_without_the_guest": {"neighbours": "7 Rh at a mean 2.63 Å"}, "guest_to_neighbours_A": {"Rh": [2.56, 2.56, 2.6, 2.6, 2.64, 2.7, 2.7]}, "largest_move_of_the_host_A": 0.02, "guest_Bader_charge_e": 0.15, "change_in_work_function_eV": -0.03, "segregation_energy_eV": -0.55}, "change_in_work_of_separation_eV_per_guest": {"r²SCAN": -0.42, "PBEsol": -0.5, "RPBE": -0.43}, "at_this_coverage": {"r²SCAN": {"J_m2": -0.08, "percent_of_the_clean_work": -1.7}}, "agreement": "The methods agree on the sign. In r²SCAN, PBEsol and RPBE it lowers the work of separation of the boundary. They span 0.08 eV, or 16% of the largest."}, "with_the_guest_left_where_that_cut_finds_it": "the same form"}, "structure": {"about": "The lowest form at the boundary, relaxed in r²SCAN, in Å, from the guest outwards. The boundary is normal to z.", "cell": [[9.406, 4.457, 0.0], [0.0, 8.913, 0.0], [0.0, 0.0, 27.75]], "atoms": "Cu 0.00 0.00 0.00; Rh 0.00 0.01 2.51; Rh 1.34 -0.41 -2.24; Rh -1.34 -0.41 -2.24; Rh -1.34 2.02 -1.05; Rh 1.34 2.02 -1.05; Rh 0.00 -2.43 -1.05; Rh -2.68 0.00 0.00; Rh 2.68 0.00 0.00; Rh 1.34 -2.01 1.27; Rh -1.34 -2.02 1.27; Rh 0.00 2.44 1.28; Rh 2.69 0.00 2.53; Rh -2.69 0.00 2.53; Rh 0.00 1.63 -3.36; Rh -2.68 -2.42 -1.05; Rh 2.68 -2.42 -1.05; Rh 2.68 2.42 1.26; Rh -2.69 2.42 1.26; Rh 0.00 -2.43 3.58; Rh -1.34 2.03 3.59; Rh 1.34 2.02 3.59; Rh 0.00 -0.81 -4.51; Rh -1.34 -2.83 -3.37; Rh 1.34 -2.83 -3.37; Rh -2.69 1.62 -3.37; Rh 2.69 1.62 -3.37; Rh 0.00 4.05 -2.23; Rh -4.03 -0.41 -2.23; Rh 4.03 -0.41 -2.23; Rh -4.03 2.02 -1.05; Rh 4.03 2.02 -1.05; Rh -1.35 -4.45 0.01; Rh 1.35 4.46 0.01; Rh 4.03 -2.03 1.27; Rh -4.03 -2.03 1.27; Rh 1.34 -0.41 4.77; Rh -1.34 -0.41 4.77; Rh -2.69 -2.43 3.59; Rh 2.69 -2.43 3.59; Rh -1.35 -4.45 2.54; Rh 1.35 4.46 2.54; Rh -2.69 -0.81 -4.52; Rh 2.69 -0.81 -4.52; Rh 2.69 4.04 -2.23; Rh -4.03 2.02 3.59; Rh 4.03 2.02 3.59; Rh -1.34 1.21 -5.66; Rh 1.34 1.21 -5.66; Rh -1.34 3.64 -4.52; Rh 1.35 3.64 -4.52; Rh -4.03 -2.84 -3.37; Rh -2.68 -4.87 -2.23; Rh -4.04 -4.45 0.01; Rh 4.04 4.46 0.01; Rh 0.00 1.62 5.91; Rh 0.00 4.04 4.78; Rh 4.03 -0.41 4.77; Rh -4.03 -0.41 4.77; Rh -4.03 -4.45 2.54; Rh 4.03 4.46 2.54; Rh 0.00 -3.24 -5.66; Rh 1.34 -2.84 5.91; Rh -1.34 -2.84 5.91; Rh 2.69 1.62 5.91; Rh -2.69 1.62 5.91; Rh 2.69 4.04 4.78; Rh 1.34 -1.22 -6.81; Rh -1.34 -1.22 -6.81; Rh -4.03 1.21 -5.66; Rh 4.03 1.21 -5.66; Rh -2.69 -3.24 -5.67; Rh 4.03 3.64 -4.52; Rh 0.00 -0.81 7.06; Rh -2.69 -4.87 4.78; Rh 0.00 3.24 -6.81; Rh -2.68 -0.81 7.05; Rh 2.68 -0.81 7.05; Rh -4.03 -2.84 5.92; Rh 0.00 0.81 -7.95; Rh 4.03 -1.22 -6.80; Rh -4.03 -1.22 -6.80; Rh 2.69 3.24 -6.81; Rh -4.03 -5.27 -4.52; Rh 4.03 6.07 -3.37; Rh -1.34 3.65 7.06; Rh 1.34 3.65 7.06; Rh 1.34 1.22 8.21; Rh -1.34 1.22 8.21; Rh 2.69 0.81 -7.96; Rh -2.69 0.81 -7.96; Rh 2.69 5.67 -5.67; Rh 0.00 -3.24 8.21; Rh -1.34 -3.65 -7.96; Rh 1.34 -3.65 -7.96; Rh 4.03 3.65 7.06; Rh 4.03 1.21 8.21; Rh -4.03 1.21 8.21; Rh -2.69 -3.24 8.21; Rh 0.00 -1.61 -9.10; Rh -2.69 -5.67 -6.81; Rh 4.03 6.08 5.92; Rh 1.34 -1.22 9.35; Rh -1.34 -1.22 9.35; Rh -2.69 -1.61 -9.09; Rh 2.69 -1.61 -9.09; Rh -1.34 2.84 -9.09; Rh 1.34 2.84 -9.09; Rh -4.03 -3.65 -7.95; Rh -4.03 -5.27 7.06; Rh 0.00 3.24 9.35; Rh 4.03 -1.22 9.35; Rh -4.03 -1.22 9.35; Rh 2.69 3.24 9.35; Rh 2.69 5.67 8.21; Rh 4.03 2.84 -9.09; Rh 4.03 5.27 -7.95; Rh -1.34 0.41 -10.28; Rh 1.34 0.41 -10.28; Rh 0.00 0.81 10.50; Rh 2.69 0.81 10.50; Rh -2.69 0.81 10.50; Rh 4.03 0.41 -10.28; Rh -4.03 0.41 -10.27; Rh 0.00 -4.05 -10.28; Rh 1.34 -3.65 10.50; Rh -1.34 -3.65 10.50; Rh -2.69 -5.67 9.35; Rh -2.69 -4.05 -10.28; Rh 0.00 2.43 -11.34; Rh -1.34 -2.03 -11.34; Rh 1.34 -2.03 -11.34; Rh -4.03 -6.07 -9.09; Rh 2.69 4.86 -10.28; Rh 0.00 -1.61 11.64; Rh -4.03 -3.65 10.50; Rh -2.69 2.43 -11.34; Rh 2.69 2.43 -11.34; Rh -2.69 -1.61 11.64; Rh 2.69 -1.61 11.64; Rh 1.34 2.84 11.64; Rh -1.34 2.84 11.64; Rh -4.03 -2.03 -11.34; Rh 4.03 -2.03 -11.34; Rh 4.03 5.27 10.50; Rh 0.00 0.00 -12.60; Rh 4.03 2.84 11.64; Rh -2.69 0.00 -12.60; Rh 2.69 0.00 -12.60; Rh 1.34 0.41 12.82; Rh -1.35 0.41 12.82; Rh 1.34 4.46 -12.60; Rh -1.34 -4.46 -12.60; Rh 4.03 0.41 12.82; Rh 0.00 -4.05 12.82; Rh -4.03 0.41 12.82; Rh -2.69 -4.05 12.82; Rh -4.03 -6.07 11.64; Rh 4.03 4.46 -12.60; Rh -4.03 -4.46 -12.60; Rh 2.69 4.86 12.82; Rh 0.00 2.43 -13.87; Rh -1.34 -2.03 -13.87; Rh 1.34 -2.03 -13.87; Rh -2.69 2.43 -13.87; Rh 2.69 2.43 -13.87; Rh -4.03 -2.03 -13.87; Rh 4.03 -2.03 -13.87"}, "run_times": ["relaxations with the learned potential PET-MAD, which propose the guest's sites, 3 runs (108 to 168 atoms): 105 to 205 s each on 16 vCPUs (AMD EPYC).", "r²SCAN relaxation, 3 runs (108 to 109 atoms): 100 to 197 s each on 8 vCPUs (AMD EPYC).", "r²SCAN single point, with a search for lower electronic states, in the DFT code, 6 runs (108 to 168 atoms): 33 to 257 s each on one H200.", "PBEsol stresses of the perfect crystal, for its lattice, in the DFT code (1 atoms): 6 s on 16 vCPUs (AMD EPYC).", "PBEsol single point, with a search for lower electronic states, in the DFT code, 2 runs (108 atoms): 144 to 349 s each on 8 vCPUs (AMD EPYC).", "RPBE stresses of the perfect crystal, for its lattice, in the DFT code (1 atoms): 5 s on 16 vCPUs (AMD EPYC).", "RPBE single point, with a search for lower electronic states, in the DFT code, 2 runs (108 atoms): 247 to 345 s each on 8 vCPUs (AMD EPYC).", "r²SCAN relaxation, 9 runs (168 to 169 atoms): 11 to 20 s each on one H200.", "r²SCAN relaxation, 2 runs (168 atoms): 11 to 21 s each on one H100.", "r²SCAN single point, with a search for lower electronic states, in the DFT code, 3 runs (168 to 169 atoms): 72 to 289 s each on one H100.", "r²SCAN single point, with a search for lower electronic states, in the DFT code (168 atoms): 1,918 s on 16 vCPUs (AMD EPYC).", "PBEsol single point, with a search for lower electronic states, in the DFT code, 3 runs (168 atoms): 37 to 47 s each on one H200.", "PBEsol single point, with a search for lower electronic states, in the DFT code (168 atoms): 33 s on one H100.", "RPBE single point, with a search for lower electronic states, in the DFT code, 2 runs (168 atoms): 37 to 41 s each on one H200.", "RPBE single point, with a search for lower electronic states, in the DFT code, 2 runs (168 atoms): 42 to 52 s each on one H100."]}